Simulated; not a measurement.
{"reaction": "Sc(N(CH3)2)3 + HCl → Sc(N(CH3)2)2Cl + HN(CH3)2", "what": "Protolysis in the gas: the Cl of HCl takes the place of N(CH3)2 on Sc, and that leaves with its H.", "about": "One reaction of two uncharged molecules in the gas. The first is a precursor for atomic layer or chemical vapour deposition, a fragment of one or the product of its earlier exchanges, and the other a co-reactant, etchant, by-product or radical that it may meet. Such reactions run where doses overlap, and are only analogues of those on a surface. The reaction was listed by rule, so the same pair may react faster in another way, and its molecules may never have been made. Each is taken as a monomer, though some, such as BH3 and many of Al's, dimerise. Formulas show which atoms are joined, and no multiple bonds.", "method": {"program": "PySCF 2.15.1, in Gaussian basis sets with density fitting. Elements beyond Kr have scalar-relativistic core potentials, and lighter ones no relativity.", "search": "The learned potential OrbMol-v2 searched each molecule's shapes, conformers and spins. It sought the path from random guesses with the bonds half made, and by drawing the free molecules together, and followed each saddle down on both sides. Isomers of one complex are taken to interconvert freely.", "structures": "The lowest few forms of each molecule and the lowest path's saddles were relaxed in ωB97X-D3(BJ), in def2-TZVP with def2-SVP on C and H. So were that path's intermediates, and the reactants' complex and the deepest one where the potential binds them by over 34 kJ/mol, in one whole spin. That functional also gave the harmonic vibrations (by finite differences), the dipoles, the Mayer bond orders and the Hirshfeld charges, whose free atoms are spherical, spin-restricted Hartree–Fock ones.", "energies": "Single points on those structures in def2-TZVPD, with no counterpoise correction. ωB97M-V is the main method, and each molecule has the spin that is lowest in it. Open shells are unrestricted, and so is a singlet saddle, pair's complex or molecule with a partly filled d shell, where ωB97X-D3(BJ) finds that lower. Those states were tested for stability only in that functional, from which the others start. The d⁰ molecules of Cr, Ru and Os were tested too, unless a doubt says otherwise, but are taken as open shells only where all four functionals prefer that by 8 kJ/mol or more, since exact exchange favours it. Other singlet molecules are restricted and untested. r²SCAN has no exact exchange, and usually puts barriers too low. Spin–orbit coupling is left out, but for the levels of free O, OH and halogen atoms, which are from separate first-order PBE0 runs in our DFT code.", "thermal_terms": "Ideal gases at 1 bar, of rigid rotors with unscaled harmonic vibrations, each in one conformer. The entropy of modes under about 100 cm⁻¹ is damped by Grimme's formula. All the methods share these terms.", "rates": "Transition-state theory from the free reactants over each saddle, with Eckart's tunnelling. That is in series with their meeting, as hard spheres 5 Å across, and with the products' parting, by detailed balance with such a meeting (or for a single product, with its falling apart at kT/h). They're forward rates, in the limit of high pressure, with any complex in a steady state. An error of 10 kJ/mol changes one eightfold at 300 °C. The shared entropies' error can be tenfold too, and isn't in the spread."}, "known_errors": ["Against measurements on small molecules, ωB97M-V missed three of our five marks. Its reaction enthalpies are off by 7 kJ/mol on average (8%) in 27 cases with no transition metal, which passed, and by 20 (24%) in 14 with one, which missed. Its 16 rates of abstraction are off threefold on average, which passed. Its 12 other rates are off twentyfold, and their changes between like cases by 106%, which missed. The worst are its only two of transition metals: Ti(NMe2)4 with NH3 is ten million times too slow, for no known reason, and Fe(CO)4 with H2, which changes spin, 20,000 times too fast. Its 20 activation energies are off by 7 kJ/mol (42%), which missed. In that order CCSD(T), which lacks that Ti case, is off by 6%, 16%, elevenfold, eightfold and 21%. Four more cases have no calculated rate. Nearly all the rates are of silanes and germanes, and none is of Mo, W, Ru, Rh or Ir, nor of an exchange between centres, a silylation, an addition to an oxo or a transfer of O.", "In 47 random cases with a rate, most of them small, a separate search from other random starts gave one over ten times higher in 1 (2%), by 300,000 times, and over ten times lower in 2.", "DFT refines only the potential's lowest saddle for a stage, unless that fails. "], "molecules": {"Sc(N(CH3)2)3": {"spin": "singlet", "reacting_bonds": ["Sc–N 2.00 Å, order 0.88"], "charges_e": ["Sc +0.68"], "dipole_D": 0.02, "symmetry_number": 6}, "HCl": {"spin": "singlet", "reacting_bonds": ["H–Cl 1.28 Å, order 0.99"], "dipole_D": 1.26, "symmetry_number": 1}, "Sc(N(CH3)2)2Cl": {"spin": "singlet", "reacting_bonds": ["Sc–Cl 2.35 Å, order 0.95"], "charges_e": ["Sc +0.68"], "dipole_D": 3.28, "symmetry_number": 2}, "HN(CH3)2": {"spin": "singlet", "reacting_bonds": ["H–N 1.01 Å, order 0.98"], "dipole_D": 1.07, "symmetry_number": 1}}, "reaction_enthalpy_at_298_K_kJ_mol": {"ωB97M-V": -128.8, "PW6B95-D3(BJ)": -130.4, "PBE0-D3(BJ)": -129.5, "r²SCAN-D4": -129.9, "range": "1.6 kJ/mol, 1% of their mean size", "signs": "agree"}, "of_which_zero_point_kJ_mol": 16.4, "reaction_entropy_at_298_K_J_mol_K": 29.2, "ωB97M-V_reaction_free_energy_at_1_bar_kJ_mol": {"100 °C": -140.1, "200 °C": -143.3, "300 °C": -146.4, "400 °C": -149.4}, "paths": [{"whole_spin": "singlet", "tries": 76, "path": "The lowest found. A lower one may exist.", "stages": [{"no_barrier": "On the potential the free reactants can fall together into the products' complex with no barrier. ωB97X-D3(BJ) single points at 23 places on that approach, from +4 to -299 kJ/mol over those molecules in their lowest spins, show none over 4 kJ/mol, though one between two of them wouldn't show, and that functional and basis tend to bind more than ωB97M-V does."}], "lowest_complexes_found": [{"what": "the products' complex", "enthalpy_over_the_free_reactants_at_298_K_kJ_mol": {"ωB97M-V": -263.0, "PW6B95-D3(BJ)": -258.2, "PBE0-D3(BJ)": -260.6, "r²SCAN-D4": -261.2, "range": "4.8 kJ/mol, 2% of their mean size", "signs": "agree"}, "entropy_at_298_K_J_mol_K": -135.5, "parting": ["Sc–N 2.28 Å, order 0.37", "H–Cl 3.41 Å, order 0.00"], "forming": ["Sc–Cl 2.38 Å, order 0.94", "H–N 1.02 Å, order 0.94"], "charge_on_the_first_reactants_atoms_e": 0.19}]}], "rates": {"no_saddle": "The methods enter only by the reaction's free energy, so their agreement says nothing of the rate's error.", "°C": [100, 200, 300, 400], "log10_rate_constant_cm3_per_molecule_and_s": {"hard spheres": [-9.4, -9.3, -9.3, -9.3]}, "ωB97M-V_log10_chance_per_collision": [0.0, 0.0, 0.0, 0.0], "ωB97M-V_limited_at_300_°C_by": "the reactants' meeting, so this is only a ceiling, and the need to line up can make the real rate far lower"}, "doubts": ["Some of these results are doubtful; see the notes after them."], "notes_on_the_results": {"doubts": ["At 100 °C and 1 bar a complex's free energy in ωB97M-V is 72 kJ/mol under both the free reactants' and the products'. So once collisions have cooled it the pair can be held there, and the products may come far more slowly than this rate, which counts only free reactants."]}, "run_times": ["search over shapes, conformers and spins, with the learned potential OrbMol-v2 (28 atoms): 89 s on 16 vCPUs (AMD EPYC).", "ωB97X-D3(BJ) relaxations and vibrations, and single points in four functionals, in PySCF (28 atoms): 1,574 s on 16 vCPUs (AMD EPYC).", "search over shapes, conformers and spins, with the learned potential OrbMol-v2, 3 runs (2 to 20 atoms): 10 to 62 s each on 4 vCPUs (AMD EPYC).", "ωB97X-D3(BJ) relaxations and vibrations, and single points in four functionals, in PySCF, 2 runs (2 to 10 atoms): 8 to 95 s each on 4 vCPUs (AMD EPYC).", "ωB97X-D3(BJ) relaxations and vibrations, and single points in four functionals, in PySCF (20 atoms): 1,165 s on 8 vCPUs (AMD EPYC).", "search for a reaction's path, with the learned potential OrbMol-v2 (30 atoms): 1,043 s on 16 vCPUs (AMD EPYC).", "ωB97X-D3(BJ) single points along a path, in PySCF (30 atoms): 800 s on 16 vCPUs (AMD EPYC).", "ωB97X-D3(BJ) relaxation of a complex, its vibrations, and single points in four functionals, in PySCF (30 atoms): 3,052 s on 16 vCPUs (AMD EPYC)."]}